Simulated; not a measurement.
{"formula": "CsRuO4", "space_group": "I4_1/a", "property": "a calculation that gave no result", "of": {"calculation": "magnetocrystalline anisotropy", "settings": {"functional": "r2SCAN", "self-consistent": false}}, "method": {"name": "magnetocrystalline anisotropy, for the crystal as relaxed in r²SCAN", "program": "dft"}, "notes": ["The remaining notes are on the crystal's structure and ground state.", "r²SCAN can choose the wrong magnetic order, or give one to a crystal that really has none."], "caution": "The crystal's structure or ground state is in some doubt; see the notes after the results.", "structure": {"origin_choice": 2, "cell": {"a": 5.866, "c": 14.602}, "sites": [["Cs", "4a", 0, 0.25, 0.125], ["Ru", "4b", 0, 0.25, 0.625], ["O", "16f", 0.0439, 0.0067, 0.6888]], "relaxed_in": "r²SCAN", "starting_structure": "a guess, made by putting other elements into another crystal's structure, and relaxing or resizing it with learned potentials"}, "ground_state": {"method": "r²SCAN", "program": "dft", "energy_above_hull_meV_per_atom": 0, "magnetic_order": "antiferromagnetic"}, "notes_on_the_results": {"notes": ["The anisotropy is not settled, since second variation couldn't be solved, and self-consistent runs alone aren't made for an order of so low a symmetry. The finest k-mesh has 32 points, with a smearing of 0.05 eV.", "The remaining notes are on the crystal's structure and ground state.", "The crystal's relaxation moved far from the starting structure.", "Without a U, the gap in r²SCAN of a compound with moments on an open d shell can be several times too narrow.", "The ground state leaves out spin–orbit coupling, which is strong on Ru, and can change or remove the moments, and with them the order and any gap."]}, "run_times": {"this_calculation": ["r²SCAN single point with force-theorem magnetic anisotropy, stopped by an error (24 atoms, 32 k-points, spin-polarised): 98 s on 16 vCPUs (Intel Xeon).", "r²SCAN single point (24 atoms, 32 k-points, spin-polarised): 34 s on 16 vCPUs (Intel Xeon).", "pymatgen, Ewald sums of magnetic dipoles: 1 s on 4 vCPUs (AMD EPYC).", "Together these used 35 vCPU-minutes."]}}